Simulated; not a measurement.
{"series": "Wet etching by F⁻ with NH₄⁺, with 3 further water molecules: MH₃–M′H₃", "what_changes": "the elements M and M′", "about": "These values are gathered from the members' own records, and the series may have further members that aren't given here. A pair of members is compared in the methods that have both. The methods disagree on it if two put it in opposite orders, each by more than any stated margin, and it's otherwise too close to tell if one is within that margin. Signs are counted likewise. A percentage is null where the mean size is within the margin. Agreement between methods doesn't show that they're right.", "quantities": [{"quantity": "the free-energy barrier at 25 °C, in kJ/mol, as the largest rise from the separate reactants, their complex or an intermediate", "methods_and_checks": ["Each cluster is a free molecule, whose name gives the bond that breaks after a dash, or as atoms 1 and 2 of its SMILES, and one step's rate isn't a film's etch rate. The functionals' values are def2-TZVPD single points by PySCF 2.15.1, in SMD water unless another continuum is named, on B3LYP-D4's structures, which a learned potential proposed, and with B3LYP-D4's vibrations. Any CCSD(T) is Psi4 1.11's DLPNO, with MP2's correction to the basis limit and ωB97M-V's solvation. The separate reactants are the cluster alone, and the etchant with its waters, each at 1 mol/L but for water, which is pure. Every method's barrier is along the path whose top is the lowest found by ωB97M-V, though it may start from a minimum beside that path, and every method's highest free energy is on that same path, which needn't be the lowest by the other methods. These calculations missed their check against measurements. ωB97M-V's barriers are 13 kJ/mol (17%) off on average for molecules in water, and order 49 of 53 clearly different pairs rightly, but its differences are about as far off as the measured ones are large. Against films' etch rates it's 27 kJ/mol (30%) off for Si, Ge and their compounds, and 44 (54%) too low for metals' oxides. It orders only 24 of 35 clear pairs of films rightly, and wrongly makes nitride faster than silica in dilute HF, and Ge slower than Si in H₂O₂.", "The etchant's parts start together, and the cost of bringing them together from a dilute bath is left out."], "members": [{"member": "SiH₃–SiH₃", "note": "Associative. Its zero leaves out the coming together of F⁻ and NH₄⁺ from a dilute bath, whose free energy is −6 kJ/mol by ωB97M-V at 1 mol/L, from three waters round each. Its record lists a doubt.", "ωB97M-V": 101.7, "PBE0-D3(BJ)": 112.5, "r²SCAN-D4": 111.7, "LC-ωPBE-D3(BJ)": 127.0, "CCSD(T)": 113.5, "ωB97M-V in C-PCM": 96.5}, {"member": "SiH₃–GeH₃", "note": "Associative. Its zero leaves out the coming together of F⁻ and NH₄⁺ from a dilute bath, whose free energy is −6 kJ/mol by ωB97M-V at 1 mol/L, from three waters round each.", "ωB97M-V": 85.6, "PBE0-D3(BJ)": 89.6, "r²SCAN-D4": 85.0, "LC-ωPBE-D3(BJ)": 104.8, "CCSD(T)": 97.3, "ωB97M-V in C-PCM": 72.1}, {"member": "GeH₃–SiH₃", "note": "Direct. Its zero leaves out the coming together of F⁻ and NH₄⁺ from a dilute bath, whose free energy is −6 kJ/mol by ωB97M-V at 1 mol/L, from three waters round each. Its record lists a doubt.", "ωB97M-V": 175.2, "PBE0-D3(BJ)": 177.1, "r²SCAN-D4": 180.3, "LC-ωPBE-D3(BJ)": 194.2, "CCSD(T)": 190.4, "ωB97M-V in C-PCM": 178.9}, {"member": "GeH₃–GeH₃", "note": "Direct. Its zero leaves out the coming together of F⁻ and NH₄⁺ from a dilute bath, whose free energy is −6 kJ/mol by ωB97M-V at 1 mol/L, from three waters round each.", "ωB97M-V": 162.0, "PBE0-D3(BJ)": 160.5, "r²SCAN-D4": 153.9, "LC-ωPBE-D3(BJ)": 174.9, "ωB97M-V in C-PCM": 149.6}], "agreement": {"margin": 4.0, "all methods": {"on_each_member's_sign": {"agree": 4, "disagree": 0}, "on_each_pair's_order": {"agree": 6, "disagree": 0}}, "PBE0-D3(BJ) against ωB97M-V": {"on_each_member's_sign": {"agree": 4, "disagree": 0}, "on_each_pair's_order": {"agree": 6, "disagree": 0}, "mean_difference": 3.8, "mean_absolute_difference_as_percent_of_the_mean_size": 3.5, "mean_absolute_difference_in_changes_between_members_as_percent_of_their_mean_size": 11.9}, "r²SCAN-D4 against ωB97M-V": {"on_each_member's_sign": {"agree": 4, "disagree": 0}, "on_each_pair's_order": {"agree": 6, "disagree": 0}, "mean_difference": 1.6, "mean_absolute_difference_as_percent_of_the_mean_size": 4.5, "mean_absolute_difference_in_changes_between_members_as_percent_of_their_mean_size": 18.2}, "LC-ωPBE-D3(BJ) against ωB97M-V": {"on_each_member's_sign": {"agree": 4, "disagree": 0}, "on_each_pair's_order": {"agree": 6, "disagree": 0}, "mean_difference": 19.1, "mean_absolute_difference_as_percent_of_the_mean_size": 14.6, "mean_absolute_difference_in_changes_between_members_as_percent_of_their_mean_size": 11.4}, "ωB97M-V in C-PCM against ωB97M-V": {"on_each_member's_sign": {"agree": 4, "disagree": 0}, "on_each_pair's_order": {"agree": 6, "disagree": 0}, "mean_difference": -6.85, "mean_absolute_difference_as_percent_of_the_mean_size": 6.6, "mean_absolute_difference_in_changes_between_members_as_percent_of_their_mean_size": 17.9}, "CCSD(T) against ωB97M-V": {"on_each_member's_sign": {"agree": 3, "disagree": 0}, "on_each_pair's_order": {"agree": 3, "disagree": 0}, "mean_difference": 12.9, "mean_absolute_difference_as_percent_of_the_mean_size": 10.7, "mean_absolute_difference_in_changes_between_members_as_percent_of_their_mean_size": 3.9}}}, {"quantity": "the path's highest free energy above the separate reactants at 25 °C, in kJ/mol", "methods_and_checks": ["Each cluster is a free molecule, whose name gives the bond that breaks after a dash, or as atoms 1 and 2 of its SMILES, and one step's rate isn't a film's etch rate. The functionals' values are def2-TZVPD single points by PySCF 2.15.1, in SMD water unless another continuum is named, on B3LYP-D4's structures, which a learned potential proposed, and with B3LYP-D4's vibrations. Any CCSD(T) is Psi4 1.11's DLPNO, with MP2's correction to the basis limit and ωB97M-V's solvation. The separate reactants are the cluster alone, and the etchant with its waters, each at 1 mol/L but for water, which is pure. Every method's barrier is along the path whose top is the lowest found by ωB97M-V, though it may start from a minimum beside that path, and every method's highest free energy is on that same path, which needn't be the lowest by the other methods. These calculations missed their check against measurements. ωB97M-V's barriers are 13 kJ/mol (17%) off on average for molecules in water, and order 49 of 53 clearly different pairs rightly, but its differences are about as far off as the measured ones are large. Against films' etch rates it's 27 kJ/mol (30%) off for Si, Ge and their compounds, and 44 (54%) too low for metals' oxides. It orders only 24 of 35 clear pairs of films rightly, and wrongly makes nitride faster than silica in dilute HF, and Ge slower than Si in H₂O₂.", "The etchant's parts start together, and the cost of bringing them together from a dilute bath is left out."], "members": [{"member": "SiH₃–SiH₃", "ωB97M-V": 101.7, "PBE0-D3(BJ)": 112.5, "r²SCAN-D4": 111.7, "LC-ωPBE-D3(BJ)": 127.0, "CCSD(T)": 113.5, "ωB97M-V in C-PCM": 96.5}, {"member": "SiH₃–GeH₃", "ωB97M-V": 85.6, "PBE0-D3(BJ)": 89.6, "r²SCAN-D4": 85.0, "LC-ωPBE-D3(BJ)": 104.8, "CCSD(T)": 97.3, "ωB97M-V in C-PCM": 72.1}, {"member": "GeH₃–SiH₃", "ωB97M-V": 175.2, "PBE0-D3(BJ)": 177.1, "r²SCAN-D4": 180.3, "LC-ωPBE-D3(BJ)": 194.2, "CCSD(T)": 190.4, "ωB97M-V in C-PCM": 178.9}, {"member": "GeH₃–GeH₃", "ωB97M-V": 162.0, "PBE0-D3(BJ)": 160.5, "r²SCAN-D4": 153.9, "LC-ωPBE-D3(BJ)": 174.9, "ωB97M-V in C-PCM": 149.6}], "agreement": {"margin": 4.0, "all methods": {"on_each_member's_sign": {"agree": 4, "disagree": 0}, "on_each_pair's_order": {"agree": 6, "disagree": 0}}, "PBE0-D3(BJ) against ωB97M-V": {"on_each_member's_sign": {"agree": 4, "disagree": 0}, "on_each_pair's_order": {"agree": 6, "disagree": 0}, "mean_difference": 3.8, "mean_absolute_difference_as_percent_of_the_mean_size": 3.5, "mean_absolute_difference_in_changes_between_members_as_percent_of_their_mean_size": 11.9}, "r²SCAN-D4 against ωB97M-V": {"on_each_member's_sign": {"agree": 4, "disagree": 0}, "on_each_pair's_order": {"agree": 6, "disagree": 0}, "mean_difference": 1.6, "mean_absolute_difference_as_percent_of_the_mean_size": 4.5, "mean_absolute_difference_in_changes_between_members_as_percent_of_their_mean_size": 18.2}, "LC-ωPBE-D3(BJ) against ωB97M-V": {"on_each_member's_sign": {"agree": 4, "disagree": 0}, "on_each_pair's_order": {"agree": 6, "disagree": 0}, "mean_difference": 19.1, "mean_absolute_difference_as_percent_of_the_mean_size": 14.6, "mean_absolute_difference_in_changes_between_members_as_percent_of_their_mean_size": 11.4}, "ωB97M-V in C-PCM against ωB97M-V": {"on_each_member's_sign": {"agree": 4, "disagree": 0}, "on_each_pair's_order": {"agree": 6, "disagree": 0}, "mean_difference": -6.85, "mean_absolute_difference_as_percent_of_the_mean_size": 6.6, "mean_absolute_difference_in_changes_between_members_as_percent_of_their_mean_size": 17.9}, "CCSD(T) against ωB97M-V": {"on_each_member's_sign": {"agree": 3, "disagree": 0}, "on_each_pair's_order": {"agree": 3, "disagree": 0}, "mean_difference": 12.9, "mean_absolute_difference_as_percent_of_the_mean_size": 10.7, "mean_absolute_difference_in_changes_between_members_as_percent_of_their_mean_size": 3.9}}}]}